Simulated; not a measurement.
{"material": "Ia-3 Lu₂O₃(110) on I-43d Bi₄Si₃O₁₂(110)", "family": "junctions of semiconductors and insulators", "design": {"substrate": "Bi4Si3O12", "film": "Lu2O3", "fit": 1}, "method": "One abrupt interface between two stoichiometric slabs in vacuum, at 0 K, with the film strained to the substrate. Indices are on the axes of each space group's standard setting. Each crystal was relaxed beforehand in r²SCAN+rVV10 in VASP. The learned potential PET-MAD ranked its faces and endings, and with D3 chose the arrangement, and but for magnetic metals and some other magnets set the film's thinning and inner displacements and each slab's far face, which DFT holds as they are. r²SCAN+rVV10 in our DFT code (PAW, 480 eV, dipole correction) relaxed up to 6 Å on each side of the interface, and the same atoms of each slab alone, for up to three pairs of endings. The values are those of the pair with the highest work of separation less the cost of its two cuts, which is the potential's less what the bare slabs gain in DFT. Band edges are those of the unstrained bulk crystals in HSE06, plus any spin–orbit shift, lined up by the atoms' potentials in each slab's middle, and followed to the interface along any field there. The spin–orbit shifts of Bi₄Si₃O₁₂ are HSE06's own, on that build. They're how far the whole zone's edges move, against the mean potential, when the coupling is turned on. The spin–orbit shifts of Lu₂O₃ are from r²SCAN in VASP.", "check_against_measurements": {"summary": "The valence offsets were compared with published measurements on 103 pairs, whatever face was measured, and the conduction offsets on 40, many of them derived from measured gaps. They were 0.91 and 0.93 eV off (root mean square). Half of the valence offsets were within 0.38 eV, but 19 missed by over 1 eV, and the worst by 3.9 eV. Sorted afterwards, those with a face that is said to be made neutral by a partly filled plane, or with a warning of a field, did no better than predicting no change, and those with a gap of over 6 eV were about 1.2 eV off. The work and the dipole are unchecked. About a fifth of the library was added after this comparison: most of its magnets, ordered alloys and semimetals, every crystal of over 24 atoms, and those with Pr, Nd or a noble gas.", "properties": {"valence offset": {"bar": "missed, with a mean error in a change of 0.92 eV, against a bar of 0.35 and 1.76 for predicting no change", "least_change_taken_as_resolved": "0.95 eV"}, "conduction offset": {"bar": "missed, with a mean error in a change of 0.70 eV, against a bar of 0.35 and 1.42 for predicting no change", "least_change_taken_as_resolved": "0.95 eV"}}}, "known_limit": "Where our DFT code holds a lanthanide's 4f shell in the core, it uses pslibrary's PAW files with an added f projector. That projector was set by agreement with VASP, so a repeat in VASP isn't wholly independent.", "warnings": ["The 4f electrons of Lu are held in the core, as for a trivalent atom, by pslibrary's PAW files with an added f projector that was set by agreement with VASP.", "Only those faces of Bi₄Si₃O₁₂ that have small cells were tried, so it may have one of lower energy.", "Only those faces of Lu₂O₃ that have small cells were tried, so it may have one of lower energy.", "Nothing tests how far the two crystals would react in time, or whether this interface could be grown. Other faces, endings or oxygen contents can give very different values."], "caution": "Some of these results are doubtful; see the notes after them.", "substrate": {"formula": "Bi4Si3O12", "space_group": "I-43d", "lattice_lengths_A": [null, null, null], "face": "(110)", "cells_in_the_ending": 1, "outer_planes_before_relaxing": "O, Bi at 0.6 Å, O at 1.1 Å, BiSiO₂ at 1.7 Å (the cut goes through a plane of Bi₂, and leaves it partly filled, with Bi)", "on_the_relaxed_bare_face": "each element's outermost atom lies at a depth of 0.0 Å for O, 0.7 Å for Bi and 1.3 Å for Si", "hse06_gap_eV": 4.69, "r2scan_rvv10_gap_without_spin_orbit_coupling_eV": 4.54, "spin_orbit_coupling_included": true, "bare_ionisation_energy_eV": 7.23, "bare_electron_affinity_eV": 2.54}, "film": {"formula": "Lu2O3", "space_group": "Ia-3", "lattice_lengths_A": null, "face": "(110)", "cells_in_the_ending": 1, "outer_planes_before_relaxing": "Lu₃O₃, LuO₃ at 0.4 Å, LuO₃ at 1.8 Å, Lu₃O₂ at 2.2 Å", "on_the_relaxed_bare_face": "each element's outermost atom lies at a depth of 0.0 Å for O and 0.1 Å for Lu", "note": "The lattice lengths are the unstrained crystal's, and the bare levels the strained film's.", "hse06_gap_eV": 5.72, "r2scan_rvv10_gap_without_spin_orbit_coupling_eV": 4.64, "spin_orbit_coupling_included": true, "bare_ionisation_energy_eV": 6.01, "bare_electron_affinity_eV": 0.3}, "fit": null, "values": {"valence_offset_eV": 0.23, "conduction_offset_eV": 1.25, "work_of_separation_J_per_m2": 1.53, "shortest_distance_across_A": 2.15, "interface_dipole_eV": -0.99, "alignment": "staggered (type II), with the lower conduction edge in Bi₄Si₃O₁₂ and the higher valence edge in Lu₂O₃"}, "standard_errors": {"work_of_separation_J_per_m2": 0.01, "valence_offset_eV": 0.05, "conduction_offset_eV": 0.05, "interface_dipole_eV": 0.05, "shortest_distance_across_A": 0.02}, "definitions": {"valence_offset_eV": "The film's valence edge less the substrate's.", "conduction_offset_eV": "The film's conduction edge less the substrate's.", "work_of_separation_J_per_m2": "The energy to part the interface into two relaxed slabs, with the film still strained.", "shortest_distance_across_A": "The shortest distance between an atom of the substrate and one of the film.", "interface_dipole_eV": "How far joining raises the film's levels against the substrate's, from where a common vacuum level puts them.", "standard_errors": "Rough allowances for tied endings, a field in a slab, charge in r²SCAN's bands or a semimetal's gap on the k-mesh. They aren't statistical, and leave out the method's own error."}, "search": ["the learned potential PET-MAD, with D3's dispersion, relaxed 64 placings of 2 pairs of endings, and has a work of separation of 1.52 J/m² for this one", "Bi₄Si₃O₁₂ ends, before relaxing and in one cell of its face, in O, Bi at 0.6 Å, O at 1.1 Å, BiSiO₂ at 1.7 Å (the cut goes through a plane of Bi₂, and leaves it partly filled, with Bi)", "Lu₂O₃ ends, before relaxing and in one cell of its face, in Lu₃O₃, LuO₃ at 0.4 Å, LuO₃ at 1.8 Å, Lu₃O₂ at 2.2 Å"], "other_endings": ["in the same DFT with Lu₂O₃ ending in LuO₃, Lu₃O₂ at 0.4 Å, O at 0.6 Å, Lu₃O₃ at 2.0 Å, which ranks 0.02 J/m² behind: valence offset +0.12 eV, conduction offset +1.15 eV, dipole −0.89 eV and work of separation 1.51 J/m², with a bare ionisation energy of 6.22 eV for Lu₂O₃ and O–Bi nearest across (its joined cell's furthest atom, of Bi, moved 1.24 Å; less sure, for a rearranged joined cell and a rearranged bare slab)", "another pair of endings ties with the first, in this ranking or in the potential's alone, so its values could have come first"], "bonding": "shortest distance across 2.15 Å (O–Bi, the film's atom first); contacts within 1.17 times their covalent radii and 0.7 Å of both atoms' shortest: O–Bi 5.4 per nm² at 2.15–2.48 Å, Lu–O 10.8 per nm² at 2.23–2.70 Å", "structure": {"cell_A": [[8.867, 0.0, 0.0], [-2.956, 8.36, 0.0], [0.0, 0.0, 50.4]], "symbols": "O Bi O Si O O Bi O O Si O O Bi O O Si O O Bi Bi O O Si O O Bi O O Si O O Bi O O Si O O Bi Bi O O Si O O Bi O O Si O O Bi O O Si O O Bi Bi O O Si O O Bi O O Si O O Bi O O Si O O Bi Bi O O Si O O Bi O O Si O O Bi O O Si O Bi O O Lu O O Lu Lu O O Lu O Lu O O O Lu Lu O O O Lu O Lu O O Lu Lu O O Lu O Lu O O O Lu Lu O O O Lu O Lu O O Lu Lu O O Lu O Lu O O O Lu Lu O O O Lu O Lu O O Lu Lu O O Lu O Lu O O O Lu Lu O O O Lu O Lu O O Lu Lu O O Lu O Lu O O O Lu Lu O O O Lu", "substrate_atoms": 95, "positions_from_the_learned_potential_A": [[-1.24, 4.66, 7.11], [5.41, 4.82, 7.82], [4.1, 3.22, 8.06], [-0.74, 3.81, 8.38], [-0.19, 2.3, 8.25], [6.65, 3.7, 9.14], [0.67, 7.05, 8.72], [4.18, 0.7, 8.97], [4.49, 8.1, 9.22], [3.81, 2.23, 9.32], [0.28, 4.7, 9.33], [2.23, 2.37, 9.76], [0.36, 1.0, 9.77], [4.86, 5.55, 9.9], [2.39, 6.4, 9.75], [3.93, 6.91, 10.12], [-0.51, 7.37, 10.44], [4.6, 2.64, 10.71], [6.09, 4.13, 11.29], [1.61, 4.24, 11.01], [0.07, 2.56, 11.51], [3.82, 7.35, 11.69], [-0.73, 6.8, 11.96], [6.55, 6.5, 12.16], [0.09, 5.42, 12.2], [4.89, 0.67, 12.22], [6.56, 2.07, 12.5], [4.52, 4.6, 12.75], [-0.73, 2.07, 12.89], [-0.2, 7.9, 13.04], [-0.2, 0.61, 13.3], [4.91, 6.95, 13.51], [2.12, 4.02, 13.55], [3.86, 2.05, 13.58], [3.69, 3.66, 13.78], [2.76, 8.21, 14.1], [-0.57, 3.07, 14.17], [0.48, 4.92, 14.69], [1.96, 0.74, 14.69], [-2.05, 7.25, 15.2], [4.24, 4.03, 15.27], [2.22, 7.84, 15.59], [2.38, 6.23, 15.79], [0.64, 8.2, 15.82], [6.39, 2.77, 15.86], [-1.68, 4.79, 16.07], [1.28, 3.72, 16.33], [-2.22, 6.27, 16.5], [6.04, 0.36, 16.66], [5.08, 6.29, 16.92], [3.43, 4.86, 17.13], [1.6, 1.25, 17.17], [8.03, 2.23, 17.2], [0.74, 2.61, 17.4], [5.34, 3.25, 17.72], [-1.35, 6.75, 17.79], [3.0, 0.0, 18.31], [7.43, 0.0, 18.31], [3.08, 6.75, 18.82], [0.91, 3.25, 18.89], [5.17, 2.61, 19.21], [3.6, 2.23, 19.41], [6.04, 1.25, 19.44], [-1.0, 4.86, 19.48], [0.64, 6.29, 19.69], [1.64, 0.35, 20.05], [2.22, 6.25, 20.08], [5.65, 3.8, 20.21], [2.78, 4.77, 20.47], [1.96, 2.74, 20.75], [5.1, 8.27, 20.91], [-2.14, 6.23, 20.71], [-2.22, 7.82, 21.08], [-0.09, 4.28, 21.46], [2.44, 7.18, 21.4], [6.39, 0.66, 22.08], [4.83, 4.95, 21.78], [3.77, 3.19, 22.54], [-1.67, 7.98, 22.61], [-0.81, 3.92, 22.9], [-0.39, 2.39, 23.27], [6.45, 3.91, 22.74], [0.43, 6.88, 22.76], [3.91, 0.65, 22.8], [3.98, 7.73, 23.71], [3.85, 2.01, 23.67], [-0.47, 5.07, 24.02], [2.51, 2.2, 24.62], [0.65, 0.96, 24.53], [3.79, 5.32, 24.79], [1.55, 6.86, 24.63], [3.18, 6.86, 24.87], [5.18, 2.03, 24.59], [5.73, 4.37, 25.14], [3.56, 7.59, 26.26], [0.54, 0.26, 43.29], [2.39, 6.76, 43.06], [0.28, 6.5, 43.21], [6.82, 2.8, 43.07], [2.63, 0.29, 42.89], [5.59, 4.46, 42.86], [4.49, 6.28, 43.05], [2.16, 2.41, 42.71], [-0.04, 2.2, 42.71], [4.87, 0.35, 42.67], [5.75, 7.47, 41.62], [4.61, 3.45, 41.34], [2.16, 5.73, 41.29], [6.61, 5.4, 41.31], [-0.11, 5.8, 41.21], [5.85, 1.64, 41.29], [0.23, 3.67, 41.05], [-0.97, 7.89, 41.01], [7.95, 1.08, 41.06], [2.46, 3.55, 40.95], [4.99, 0.34, 39.7], [5.44, 4.65, 39.57], [4.87, 6.84, 39.61], [1.91, 2.08, 39.42], [-0.28, 2.39, 39.35], [2.68, 6.6, 39.33], [6.41, 2.73, 39.28], [0.48, 6.35, 39.11], [2.87, 0.17, 39.12], [3.34, 4.5, 39.01], [5.83, 1.23, 37.77], [0.36, 3.73, 37.69], [6.29, 5.26, 37.68], [8.09, 1.13, 37.61], [5.44, 7.35, 37.52], [2.48, 3.18, 37.52], [-1.32, 7.78, 37.44], [3.18, 7.46, 37.37], [3.71, 1.37, 37.36], [-0.47, 5.68, 37.28], [3.44, 4.42, 36.03], [-0.47, 2.54, 35.96], [6.14, 2.37, 35.95], [0.76, 6.72, 35.8], [5.63, 4.5, 35.71], [2.68, 0.32, 35.71], [1.65, 2.28, 35.63], [5.13, 6.64, 35.48], [2.87, 6.46, 35.47], [-1.04, 4.58, 35.39], [2.87, 3.32, 34.14], [-1.31, 7.64, 34.07], [8.09, 1.54, 34.06], [3.72, 1.22, 33.98], [5.83, 1.65, 33.9], [-0.08, 5.82, 33.9], [3.18, 7.87, 33.82], [4.98, 3.74, 33.74], [2.04, 5.27, 33.73], [5.44, 7.77, 33.66], [-0.93, 4.5, 32.41], [2.49, 0.46, 32.33], [1.9, 2.64, 32.32], [4.87, 6.27, 32.17], [2.68, 6.59, 32.09], [-0.28, 2.41, 32.09], [0.49, 6.91, 32.01], [6.41, 2.18, 31.85], [5.82, 4.36, 31.85], [0.38, 0.32, 31.77], [-0.06, 5.43, 30.45], [3.32, 7.93, 30.44], [3.28, 1.06, 30.39], [2.18, 5.33, 30.34], [2.46, 3.17, 30.23], [5.43, 7.35, 30.3], [4.61, 3.57, 30.19], [0.22, 3.28, 30.08], [6.68, 5.54, 30.14], [5.41, 1.48, 30.01], [0.43, 0.24, 28.75], [2.48, 6.73, 28.6], [0.17, 6.54, 28.6], [6.67, 2.43, 28.45], [2.62, 0.29, 28.32], [5.69, 4.46, 28.5], [4.61, 6.34, 28.52], [2.2, 2.47, 28.15], [-0.06, 2.38, 28.1], [4.79, 0.43, 28.08], [5.7, 7.5, 27.05], [4.7, 3.42, 26.8], [2.08, 5.55, 26.96], [6.66, 5.51, 26.8], [0.02, 5.86, 26.35], [5.95, 1.38, 26.6], [0.28, 3.73, 26.52], [-1.09, 7.96, 26.33], [8.14, 1.19, 26.34], [2.47, 3.65, 26.38]], "relaxed_positions_A": [[-1.24, 4.66, 7.11], [5.41, 4.82, 7.82], [4.1, 3.22, 8.06], [-0.74, 3.81, 8.38], [-0.19, 2.3, 8.25], [6.65, 3.7, 9.14], [0.67, 7.05, 8.72], [4.18, 0.7, 8.97], [4.49, 8.1, 9.22], [3.81, 2.23, 9.32], [0.28, 4.7, 9.33], [2.23, 2.37, 9.76], [0.36, 1.0, 9.77], [4.86, 5.55, 9.9], [2.39, 6.4, 9.75], [3.93, 6.91, 10.12], [-0.51, 7.37, 10.44], [4.6, 2.64, 10.71], [6.09, 4.13, 11.29], [1.61, 4.24, 11.01], [0.07, 2.56, 11.51], [3.82, 7.35, 11.69], [-0.73, 6.8, 11.96], [6.55, 6.5, 12.16], [0.09, 5.42, 12.2], [4.89, 0.67, 12.22], [6.56, 2.07, 12.5], [4.52, 4.6, 12.75], [-0.73, 2.07, 12.89], [-0.2, 7.9, 13.04], [-0.2, 0.61, 13.3], [4.91, 6.95, 13.51], [2.12, 4.02, 13.55], [3.86, 2.05, 13.58], [3.69, 3.66, 13.78], [2.76, 8.21, 14.1], [-0.57, 3.07, 14.17], [0.48, 4.92, 14.69], [1.96, 0.74, 14.69], [-2.05, 7.25, 15.2], [4.24, 4.03, 15.27], [2.22, 7.84, 15.59], [2.38, 6.23, 15.79], [0.64, 8.2, 15.82], [6.39, 2.77, 15.86], [-1.68, 4.79, 16.07], [1.28, 3.72, 16.33], [-2.22, 6.27, 16.5], [6.04, 0.36, 16.66], [5.08, 6.29, 16.92], [3.43, 4.86, 17.13], [1.6, 1.25, 17.17], [8.03, 2.23, 17.2], [0.74, 2.61, 17.4], [5.34, 3.25, 17.72], [-1.35, 6.75, 17.79], [3.0, 0.0, 18.31], [7.43, 0.0, 18.31], [3.08, 6.75, 18.82], [0.91, 3.25, 18.89], [5.17, 2.61, 19.21], [3.6, 2.23, 19.41], [6.04, 1.25, 19.44], [-1.0, 4.86, 19.48], [0.64, 6.29, 19.69], [1.65, 0.34, 20.03], [2.22, 6.25, 20.09], [5.64, 3.82, 20.19], [2.78, 4.77, 20.47], [1.96, 2.75, 20.76], [5.11, 8.29, 20.9], [-2.16, 6.23, 20.68], [-2.21, 7.81, 21.06], [-0.09, 4.28, 21.43], [2.44, 7.2, 21.39], [6.42, 0.65, 22.13], [4.84, 4.95, 21.79], [3.78, 3.19, 22.52], [-1.67, 7.94, 22.6], [-0.8, 3.91, 22.88], [-0.35, 2.39, 23.23], [6.45, 3.86, 22.7], [0.42, 6.88, 22.75], [3.86, 0.65, 22.81], [3.96, 7.65, 23.69], [3.87, 2.02, 23.67], [-0.48, 5.07, 23.99], [2.57, 2.25, 24.65], [0.72, 0.98, 24.57], [3.75, 5.29, 24.81], [1.52, 6.85, 24.65], [3.15, 6.83, 24.89], [5.24, 2.0, 24.56], [5.72, 4.39, 25.13], [3.57, 7.62, 26.24], [0.55, 0.27, 43.19], [2.41, 6.77, 42.96], [0.3, 6.51, 43.11], [6.84, 2.81, 42.97], [2.64, 0.3, 42.79], [5.61, 4.47, 42.75], [4.5, 6.29, 42.95], [2.18, 2.42, 42.6], [-0.03, 2.21, 42.61], [4.89, 0.36, 42.57], [5.76, 7.48, 41.52], [4.62, 3.46, 41.24], [2.18, 5.74, 41.18], [6.63, 5.41, 41.21], [-0.09, 5.8, 41.11], [5.87, 1.65, 41.19], [0.25, 3.68, 40.94], [-0.95, 7.9, 40.91], [7.97, 1.09, 40.96], [2.47, 3.56, 40.85], [5.01, 0.34, 39.59], [5.45, 4.66, 39.46], [4.88, 6.85, 39.51], [1.92, 2.09, 39.32], [-0.27, 2.4, 39.25], [2.69, 6.61, 39.23], [6.42, 2.74, 39.17], [0.49, 6.35, 39.01], [2.88, 0.18, 39.02], [3.36, 4.51, 38.91], [5.84, 1.24, 37.66], [0.38, 3.74, 37.59], [6.31, 5.27, 37.58], [8.11, 1.14, 37.51], [5.45, 7.36, 37.42], [2.5, 3.19, 37.42], [-1.3, 7.79, 37.34], [3.19, 7.47, 37.27], [3.72, 1.38, 37.25], [-0.45, 5.69, 37.18], [3.46, 4.43, 35.93], [-0.45, 2.55, 35.85], [6.16, 2.38, 35.85], [0.77, 6.73, 35.7], [5.65, 4.51, 35.61], [2.7, 0.33, 35.61], [1.66, 2.29, 35.53], [5.14, 6.65, 35.37], [2.89, 6.47, 35.37], [-1.03, 4.59, 35.29], [2.88, 3.33, 34.04], [-1.29, 7.65, 33.97], [8.11, 1.55, 33.95], [3.73, 1.22, 33.88], [5.85, 1.66, 33.8], [-0.07, 5.83, 33.8], [3.19, 7.88, 33.71], [5.0, 3.75, 33.64], [2.05, 5.28, 33.63], [5.46, 7.78, 33.56], [-0.92, 4.51, 32.31], [2.51, 0.47, 32.23], [1.92, 2.65, 32.22], [4.89, 6.28, 32.07], [2.69, 6.6, 31.99], [-0.26, 2.42, 31.99], [0.51, 6.92, 31.9], [6.42, 2.19, 31.75], [5.84, 4.37, 31.74], [0.4, 0.33, 31.67], [-0.05, 5.44, 30.39], [3.33, 7.93, 30.35], [3.3, 1.08, 30.3], [2.18, 5.34, 30.26], [2.48, 3.19, 30.17], [5.44, 7.35, 30.23], [4.63, 3.57, 30.1], [0.25, 3.29, 30.01], [6.69, 5.54, 30.05], [5.42, 1.49, 29.94], [0.44, 0.25, 28.69], [2.49, 6.75, 28.55], [0.19, 6.58, 28.54], [6.69, 2.45, 28.38], [2.64, 0.31, 28.29], [5.69, 4.47, 28.46], [4.62, 6.34, 28.46], [2.21, 2.47, 28.1], [-0.03, 2.38, 28.06], [4.8, 0.45, 28.03], [5.7, 7.5, 27.01], [4.72, 3.42, 26.75], [2.08, 5.58, 26.92], [6.67, 5.51, 26.75], [0.04, 5.86, 26.34], [5.97, 1.4, 26.58], [0.32, 3.74, 26.49], [-1.1, 7.96, 26.29], [8.17, 1.19, 26.3], [2.5, 3.68, 26.38]], "largest_force_eV_per_A": 0.044}, "notes_on_the_results": {"warnings": ["Bi₄Si₃O₁₂'s bare levels, and so the dipole, are those of its partly filled plane, and may be far from a real surface's. So may the line-up, where the crystals hardly bond.", "Alone, the slab of Bi₄Si₃O₁₂ has rearranged, moving an atom of O by 1.2 Å. Its bare levels are that slab's, and the work is measured against it.", "The comparison with measurements had no search of the whole zone, and took every spin–orbit shift from r²SCAN, so it doesn't test how the edges of Bi₄Si₃O₁₂ are found here."], "why_null": "Values of lattice_lengths_A and fit that aren't known to be sound are left out."}, "run_times": ["structure search with the learned potential PET-MAD and D3 (195 atoms): 722 s on 16 vCPUs (AMD EPYC).", "r²SCAN+rVV10 potentials and edges of a bulk crystal in our DFT code (38 atoms): 25 s on 16 vCPUs (AMD EPYC).", "HSE06 band edges of a bulk crystal in our DFT code (38 atoms): 42 s on 60 vCPUs (AMD EPYC).", "r²SCAN+rVV10 potentials and edges of a bulk crystal in our DFT code (40 atoms): 13 s on 16 vCPUs (AMD EPYC).", "HSE06 band edges of a bulk crystal in our DFT code (40 atoms): 102 s on 60 vCPUs (AMD EPYC).", "r²SCAN+rVV10 relaxation of a slab in our DFT code, 4 runs (100 to 195 atoms): 255 to 2,379 s each on 16 vCPUs (AMD EPYC).", "r²SCAN+rVV10 single point of a slab in our DFT code, 4 runs (100 to 195 atoms): 288 to 3,742 s each on 16 vCPUs (AMD EPYC, Intel Xeon).", "r²SCAN+rVV10 relaxation of a slab in our DFT code (95 atoms): 80 s on 16 vCPUs (AMD EPYC).", "r²SCAN+rVV10 single point of a slab in our DFT code (95 atoms): 80 s on 16 vCPUs (AMD EPYC).", "HSE06 band edges of Bi₄Si₃O₁₂, at listed points and over the zone, in our DFT code (38 atoms): 83 s on 16 vCPUs (Intel Xeon).", "HSE06 band edges of Bi₄Si₃O₁₂ over the zone, without and with spin–orbit coupling, each started from r²SCAN, in our DFT code (38 atoms): 3,776 s on 16 vCPUs (Intel Xeon).", "HSE06 band edges of Lu₂O₃, at listed points and over the zone, in our DFT code (40 atoms): 25 s on 16 vCPUs (AMD EPYC)."]}